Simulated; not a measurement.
{"series": "Adsorption of compounds of Hf on Si₀.₅Ge₀.₅(100)-(2×1), with one H on each dimer atom, beyond DFT", "what_changes": "the ligands", "about": "These values are gathered from the members' own records, and the series may have further members that aren't given here. A pair of members is compared in the methods that have both. The methods disagree on it if two put it in opposite orders, each by more than any stated margin, and it's otherwise too close to tell if one is within that margin. Signs are counted likewise. A percentage is null where the mean size is within the margin. Agreement between methods doesn't show that they're right.", "quantities": [{"quantity": "adsorption energy, in eV", "methods_and_checks": ["Plane-wave PAW DFT, with one adsorbate in a periodic slab's cell. A learned potential proposed the poses, r²SCAN+rVV10 relaxed the best, and the other functionals took its lowest structure, which they relaxed again on metals and left as it was elsewhere, so another form may be lower in them. Each value is for the lowest structure found in which the adsorbate stays whole, counted from the clean slab and the free adsorbate, and is negative for binding. A member that reacted in every start, or in effect in its lowest structure, is missing. Reactions weren't searched for and no barrier was calculated, so a member with no remark on a lower product may be only metastable too. Members can also differ in their cell, as each one's coverage shows, and unlike surfaces in their slab's thickness and in how fully they're ended. The methods beyond DFT are single points on r²SCAN+rVV10's structures. The RPA takes the whole slab and PBEsol's orbitals, and rSE adds renormalised single excitations. A CCSD(T)-corrected value is RPA+rSE's on the slab, or failing that r²SCAN+rVV10's, plus CCSD(T)'s difference from it on a capped cluster."], "members": [{"member": "HfCl4", "note": "0.8 per nm²; Hf bonded to the surface's H at 2.31 Å; in r²SCAN+rVV10 its class is unchecked against measurements; in RPA+rSE its class is unchecked against measurements", "RPA+rSE": -0.61, "RPA": -0.45, "r²SCAN+rVV10": -0.51, "rev-vdW-DF2": -0.45, "RPBE-D3": -0.48, "HSE06-D3": -0.75, "ωB97M-V": -0.63}, {"member": "Hf(NMe2)4", "note": "0.8 per nm²; no bond to the surface; in r²SCAN+rVV10 its class is unchecked against measurements; in RPA+rSE its class is unchecked against measurements", "RPA+rSE": -0.68, "RPA": -0.48, "r²SCAN+rVV10": -0.69, "rev-vdW-DF2": -0.62, "RPBE-D3": -0.64, "HSE06-D3": -0.83, "ωB97M-V": -0.81}], "agreement": {"margin": 0.05, "all methods": {"on_each_member's_sign": {"agree": 2, "disagree": 0}, "on_each_pair's_order": {"agree": 0, "disagree": 0, "too_close_to_tell": 1}}, "RPA against RPA+rSE": {"on_each_member's_sign": {"agree": 2, "disagree": 0}, "on_each_pair's_order": {"agree": 0, "disagree": 0, "too_close_to_tell": 1}, "mean_difference": 0.18, "mean_absolute_difference_as_percent_of_the_mean_size": 27.9, "mean_absolute_difference_in_changes_between_members_as_percent_of_their_mean_size": 57.1}, "r²SCAN+rVV10 against RPA+rSE": {"on_each_member's_sign": {"agree": 2, "disagree": 0}, "on_each_pair's_order": {"agree": 1, "disagree": 0}, "mean_difference": 0.045, "mean_absolute_difference_as_percent_of_the_mean_size": 8.5, "mean_absolute_difference_in_changes_between_members_as_percent_of_their_mean_size": 157.1}, "rev-vdW-DF2 against RPA+rSE": {"on_each_member's_sign": {"agree": 2, "disagree": 0}, "on_each_pair's_order": {"agree": 1, "disagree": 0}, "mean_difference": 0.11, "mean_absolute_difference_as_percent_of_the_mean_size": 17.1, "mean_absolute_difference_in_changes_between_members_as_percent_of_their_mean_size": 142.9}, "RPBE-D3 against RPA+rSE": {"on_each_member's_sign": {"agree": 2, "disagree": 0}, "on_each_pair's_order": {"agree": 1, "disagree": 0}, "mean_difference": 0.085, "mean_absolute_difference_as_percent_of_the_mean_size": 13.2, "mean_absolute_difference_in_changes_between_members_as_percent_of_their_mean_size": 128.6}, "HSE06-D3 against RPA+rSE": {"on_each_member's_sign": {"agree": 2, "disagree": 0}, "on_each_pair's_order": {"agree": 1, "disagree": 0}, "mean_difference": -0.145, "mean_absolute_difference_as_percent_of_the_mean_size": 22.5, "mean_absolute_difference_in_changes_between_members_as_percent_of_their_mean_size": 14.3}, "ωB97M-V against RPA+rSE": {"on_each_member's_sign": {"agree": 2, "disagree": 0}, "on_each_pair's_order": {"agree": 1, "disagree": 0}, "mean_difference": -0.075, "mean_absolute_difference_as_percent_of_the_mean_size": 11.6, "mean_absolute_difference_in_changes_between_members_as_percent_of_their_mean_size": 157.1}}}]}